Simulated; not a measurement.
{"series": "Crystals of P and Ta", "what_changes": "the composition, and with it the structure", "about": "These values are gathered from the members' own records, and the series may have further members that aren't given here. A pair of members is compared in the methods that have both. The methods disagree on it if two put it in opposite orders, each by more than any stated margin, and it's otherwise too close to tell if one is within that margin. Signs are counted likewise. A percentage is null where the mean size is within the margin. Agreement between methods doesn't show that they're right.", "quantities": [{"quantity": "the static energy of formation from the elements, in eV an atom", "methods_and_checks": ["Plane-wave PAW DFT, with no Hubbard U or spin–orbit coupling. rev-vdW-DF2 made the structures, and the other functionals are single points on those. Each energy had a search for lower electronic states, and is extrapolated to no smearing. optB88-vdW is close kin to rev-vdW-DF2, so their agreement shows little, and RPBE has no dispersion, which leaves layered and molecular crystals strained or unbound. P is counted from black phosphorus. This sort of solid hasn't been checked against measurements here."], "members": [{"member": "TaP in I4_1md (109)", "rev-vdW-DF2": -0.966, "r²SCAN+rVV10": -1.046, "optB88-vdW": -0.928, "RPBE": -0.938}, {"member": "Ta5P3 in Pnma (62)", "rev-vdW-DF2": -0.772, "r²SCAN+rVV10": -0.858, "optB88-vdW": -0.72, "RPBE": -0.755}, {"member": "Ta2P in Pnnm (58)", "rev-vdW-DF2": -0.747, "r²SCAN+rVV10": -0.835, "optB88-vdW": -0.701, "RPBE": -0.735}, {"member": "Ta3P in P4_2/nbc (133)", "rev-vdW-DF2": -0.602, "r²SCAN+rVV10": -0.683, "optB88-vdW": -0.56, "RPBE": -0.602}], "agreement": {"margin": 0.01, "all methods": {"on_each_member's_sign": {"agree": 4, "disagree": 0}, "on_each_pair's_order": {"agree": 6, "disagree": 0}}, "r²SCAN+rVV10 against rev-vdW-DF2": {"on_each_member's_sign": {"agree": 4, "disagree": 0}, "on_each_pair's_order": {"agree": 6, "disagree": 0}, "mean_difference": -0.0838, "mean_absolute_difference_as_percent_of_the_mean_size": 10.9, "mean_absolute_difference_in_changes_between_members_as_percent_of_their_mean_size": 2.6}, "optB88-vdW against rev-vdW-DF2": {"on_each_member's_sign": {"agree": 4, "disagree": 0}, "on_each_pair's_order": {"agree": 6, "disagree": 0}, "mean_difference": 0.0445, "mean_absolute_difference_as_percent_of_the_mean_size": 5.8, "mean_absolute_difference_in_changes_between_members_as_percent_of_their_mean_size": 4.1}, "RPBE against rev-vdW-DF2": {"on_each_member's_sign": {"agree": 4, "disagree": 0}, "on_each_pair's_order": {"agree": 6, "disagree": 0}, "mean_difference": 0.0143, "mean_absolute_difference_as_percent_of_the_mean_size": 1.8, "mean_absolute_difference_in_changes_between_members_as_percent_of_their_mean_size": 8.0}}}]}